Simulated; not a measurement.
{"material": "P6₃/mmc WSe₂(0001) on R-3m Bi₂Te₃(0001)", "family": "junctions of semiconductors and insulators", "design": {"substrate": "Bi2Te3", "film": "WSe2", "fit": 1}, "method": "One abrupt interface between two stoichiometric slabs in vacuum, at 0 K, with the film strained to the substrate. Indices are on the axes of each space group's standard setting. Each crystal was relaxed beforehand in r²SCAN+rVV10 in VASP. The learned potential PET-MAD ranked its faces and endings, and with D3 chose the arrangement, and but for magnetic metals and some other magnets set the film's thinning and inner displacements and each slab's far face, which DFT holds as they are. r²SCAN+rVV10 in our DFT code (PAW, 480 eV, dipole correction) relaxed up to 6 Å on each side of the interface, and the same atoms of each slab alone, for up to three pairs of endings. The values are those of the pair with the highest work of separation less the cost of its two cuts, which is the potential's less what the bare slabs gain in DFT. Band edges are those of the unstrained bulk crystals in HSE06, plus any spin–orbit shift, lined up by the atoms' potentials in each slab's middle, and followed to the interface along any field there. The spin–orbit shifts of Bi₂Te₃ are HSE06's own, on that build. They're how far the whole zone's edges move, against the mean potential, when the coupling is turned on. The spin–orbit shifts of WSe₂ are from r²SCAN in VASP.", "check_against_measurements": {"summary": "The valence offsets were compared with published measurements on 103 pairs, whatever face was measured, and the conduction offsets on 40, many of them derived from measured gaps. They were 0.91 and 0.93 eV off (root mean square). Half of the valence offsets were within 0.38 eV, but 19 missed by over 1 eV, and the worst by 3.9 eV. Sorted afterwards, those with a face that is said to be made neutral by a partly filled plane, or with a warning of a field, did no better than predicting no change, and those with a gap of over 6 eV were about 1.2 eV off. The work and the dipole are unchecked. About a fifth of the library was added after this comparison: most of its magnets, ordered alloys and semimetals, every crystal of over 24 atoms, and those with Pr, Nd or a noble gas.", "properties": {"valence offset": {"bar": "missed, with a mean error in a change of 0.92 eV, against a bar of 0.35 and 1.76 for predicting no change", "least_change_taken_as_resolved": "0.95 eV"}, "conduction offset": {"bar": "missed, with a mean error in a change of 0.70 eV, against a bar of 0.35 and 1.42 for predicting no change", "least_change_taken_as_resolved": "0.95 eV"}}}, "known_limit": "Our DFT code often warns that a k-mesh, which is shifted off Γ, lacks the crystal's symmetry. For 107 bulk crystals with that warning, the HSE06 gaps were within 0.1 eV of VASP's. Its effect on the slabs is untested.", "warnings": ["Nothing tests how far the two crystals would react in time, or whether this interface could be grown. Other faces, endings or oxygen contents can give very different values."], "caution": "Some of these results are doubtful; see the notes after them.", "substrate": {"formula": "Bi2Te3", "space_group": "R-3m", "lattice_lengths_A": [4.393, 4.393, 31.582], "face": "(0001)", "cells_in_the_ending": 1, "outer_planes_before_relaxing": "Te, Bi at 1.7 Å", "on_the_relaxed_bare_face": "each element's outermost atom lies at a depth of 0.0 Å for Te and 1.7 Å for Bi", "hse06_gap_eV": 0.08, "r2scan_rvv10_gap_without_spin_orbit_coupling_eV": 0.72, "spin_orbit_coupling_included": true, "bare_ionisation_energy_eV": 5.3, "bare_electron_affinity_eV": 5.21}, "film": {"formula": "WSe2", "space_group": "P6_3/mmc", "lattice_lengths_A": [3.299, 3.299, 13.083], "face": "(0001)", "cells_in_the_ending": 1, "outer_planes_before_relaxing": "Se, W at 1.7 Å", "on_the_relaxed_bare_face": "each element's outermost atom lies at a depth of 0.0 Å for Se and 1.7 Å for W", "note": "The lattice lengths are the unstrained crystal's, and the bare levels the strained film's.", "hse06_gap_eV": 1.4, "r2scan_rvv10_gap_without_spin_orbit_coupling_eV": 1.12, "spin_orbit_coupling_included": true, "bare_ionisation_energy_eV": 5.15, "bare_electron_affinity_eV": 3.75}, "fit": "7 cells of WSe₂(0001) on 4 of Bi₂Te₃(0001), with [1-540] along [1-210], in 66.9 Å² and 144 atoms; the film is strained by +0.7% and +0.7% in the plane and +0.0% along its normal", "values": {"valence_offset_eV": 0.15, "conduction_offset_eV": 1.46, "work_of_separation_J_per_m2": 0.26, "shortest_distance_across_A": 3.64, "interface_dipole_eV": 0.0, "alignment": "a broken gap (type III), with the lower conduction edge in Bi₂Te₃ and the higher valence edge in WSe₂"}, "standard_errors": {}, "definitions": {"valence_offset_eV": "The film's valence edge less the substrate's.", "conduction_offset_eV": "The film's conduction edge less the substrate's.", "work_of_separation_J_per_m2": "The energy to part the interface into two relaxed slabs, with the film still strained.", "shortest_distance_across_A": "The shortest distance between an atom of the substrate and one of the film.", "interface_dipole_eV": "How far joining raises the film's levels against the substrate's, from where a common vacuum level puts them."}, "search": ["the learned potential PET-MAD, with D3's dispersion, relaxed 32 placings, and has a work of separation of 0.29 J/m² for this one", "Bi₂Te₃ ends, before relaxing and in one cell of its face, in Te, Bi at 1.7 Å", "WSe₂ ends, before relaxing and in one cell of its face, in Se, W at 1.7 Å"], "other_endings": [], "bonding": "shortest distance across 3.64 Å (Se–Te, the film's atom first); contacts within 1.17 times their covalent radii and 0.7 Å of both atoms' shortest: none", "structure": {"cell_A": [[8.786, 0.0, 0.0], [-4.393, 7.609, 0.0], [0.0, 0.0, 69.12]], "symbols": "Te Bi Te Bi Te Te Bi Te Bi Te Te Bi Te Bi Te Te Bi Te Bi Te Te Bi Te Bi Te Te Bi Te Bi Te Te Bi Te Bi Te Te Bi Te Bi Te Te Bi Te Bi Te Te Bi Te Bi Te Te Bi Te Bi Te Te Bi Te Bi Te Se W Se Se W Se Se W Se Se W Se Se W Se Se W Se Se W Se Se W Se Se W Se Se W Se Se W Se Se W Se Se W Se Se W Se Se W Se Se W Se Se W Se Se W Se Se W Se Se W Se Se W Se Se W Se Se W Se Se W Se Se W Se Se W Se Se W Se Se W Se", "substrate_atoms": 60, "positions_from_the_learned_potential_A": [[0.01, 0.0, 6.95], [2.2, 1.27, 8.66], [0.0, 2.54, 10.72], [0.0, 0.0, 12.76], [2.2, 1.27, 14.48], [0.0, 2.54, 17.49], [2.2, 3.8, 19.21], [2.2, 1.27, 21.25], [0.0, 2.54, 23.29], [2.2, 3.8, 25.01], [2.2, 1.27, 28.02], [-0.0, 2.54, 29.74], [0.0, 0.01, 31.78], [2.19, 1.27, 33.83], [-0.0, 2.54, 35.55], [-2.19, 3.81, 6.95], [0.01, 5.08, 8.66], [-2.19, 6.34, 10.72], [-2.2, 3.8, 12.76], [-0.0, 5.07, 14.48], [-2.2, 6.34, 17.49], [-0.0, 7.61, 19.21], [-0.0, 5.07, 21.25], [-2.2, 6.34, 23.29], [-0.0, 7.61, 25.01], [0.0, 5.07, 28.02], [-2.2, 6.34, 29.74], [6.59, 3.8, 31.78], [-0.02, 5.07, 33.84], [-2.24, 6.35, 35.52], [4.4, 0.0, 6.95], [6.6, 1.27, 8.66], [4.4, 2.54, 10.72], [4.39, 0.0, 12.76], [6.59, 1.27, 14.48], [4.39, 2.54, 17.49], [6.59, 3.8, 19.21], [6.59, 1.27, 21.25], [4.39, 2.54, 23.29], [6.59, 3.8, 25.01], [6.59, 1.27, 28.02], [4.39, 2.54, 29.74], [4.39, 0.0, 31.79], [6.59, 1.26, 33.84], [4.41, 2.55, 35.53], [2.2, 3.81, 6.95], [4.4, 5.08, 8.66], [2.2, 6.34, 10.72], [2.2, 3.8, 12.76], [4.39, 5.07, 14.48], [2.2, 6.34, 17.49], [4.39, 7.61, 19.21], [4.39, 5.07, 21.25], [2.2, 6.34, 23.29], [4.39, 7.61, 25.01], [4.39, 5.07, 28.02], [2.2, 6.34, 29.74], [2.18, 3.8, 31.78], [4.38, 5.07, 33.8], [2.2, 6.31, 35.54], [2.26, 0.45, 62.17], [-1.51, 6.25, 60.51], [2.26, 0.45, 58.86], [-1.51, 6.25, 55.54], [2.25, 0.45, 53.88], [-1.51, 6.25, 52.22], [2.25, 0.45, 48.99], [-1.52, 6.25, 47.33], [2.25, 0.45, 45.67], [-1.5, 6.25, 42.37], [2.26, 0.45, 40.72], [-1.49, 6.25, 39.07], [-0.25, 2.62, 62.17], [0.38, 0.81, 60.51], [-0.25, 2.62, 58.86], [0.37, 0.81, 55.54], [-0.26, 2.63, 53.88], [0.37, 0.81, 52.22], [-0.26, 2.62, 48.99], [0.36, 0.81, 47.33], [-0.26, 2.62, 45.67], [0.38, 0.82, 42.36], [-0.25, 2.63, 40.7], [0.38, 0.81, 39.05], [3.52, 6.97, 62.17], [4.14, 5.16, 60.51], [3.52, 6.97, 58.86], [4.14, 5.16, 55.54], [3.51, 6.97, 53.88], [4.14, 5.16, 52.22], [3.5, 6.97, 48.99], [4.13, 5.16, 47.33], [3.5, 6.97, 45.67], [4.15, 5.17, 42.36], [3.52, 6.98, 40.71], [4.15, 5.17, 39.05], [-2.76, 4.8, 62.17], [6.65, 2.98, 60.51], [-2.76, 4.8, 58.86], [6.65, 2.99, 55.54], [-2.77, 4.8, 53.88], [6.65, 2.99, 52.22], [6.01, 4.8, 48.99], [6.64, 2.99, 47.33], [6.01, 4.8, 45.67], [6.66, 2.99, 42.36], [-2.76, 4.8, 40.71], [6.66, 2.99, 39.05], [5.4, 1.54, 62.17], [1.63, 7.33, 60.51], [5.4, 1.53, 58.86], [1.63, 7.34, 55.54], [5.39, 1.54, 53.88], [1.62, 7.34, 52.22], [5.38, 1.54, 48.99], [1.62, 7.33, 47.33], [5.38, 1.54, 45.67], [1.64, 7.34, 42.37], [5.4, 1.55, 40.71], [1.63, 7.35, 39.06], [0.38, 5.88, 62.17], [1.0, 4.07, 60.51], [0.38, 5.88, 58.86], [1.0, 4.08, 55.54], [0.37, 5.89, 53.88], [1.0, 4.08, 52.22], [0.36, 5.88, 48.99], [0.99, 4.07, 47.33], [0.36, 5.88, 45.67], [1.01, 4.08, 42.36], [0.39, 5.89, 40.72], [1.01, 4.08, 39.05], [2.89, 3.71, 62.17], [3.51, 1.9, 60.51], [2.89, 3.71, 58.86], [3.51, 1.9, 55.54], [2.88, 3.71, 53.88], [3.51, 1.9, 52.22], [2.87, 3.71, 48.99], [3.5, 1.9, 47.33], [2.87, 3.71, 45.67], [3.52, 1.91, 42.37], [2.89, 3.72, 40.71], [3.51, 1.9, 39.06]], "relaxed_positions_A": [[0.01, 0.0, 6.95], [2.2, 1.27, 8.66], [0.0, 2.54, 10.72], [0.0, 0.0, 12.76], [2.2, 1.27, 14.48], [0.0, 2.54, 17.49], [2.2, 3.8, 19.21], [2.2, 1.27, 21.25], [0.0, 2.54, 23.29], [2.2, 3.8, 25.01], [2.2, 1.27, 28.02], [0.0, 2.54, 29.74], [-0.0, 0.01, 31.78], [2.19, 1.28, 33.83], [-0.01, 2.54, 35.55], [-2.19, 3.81, 6.95], [0.01, 5.08, 8.66], [-2.19, 6.34, 10.72], [-2.2, 3.8, 12.76], [0.0, 5.07, 14.48], [-2.2, 6.34, 17.49], [0.0, 7.61, 19.21], [0.0, 5.07, 21.25], [-2.2, 6.34, 23.29], [0.0, 7.61, 25.01], [0.0, 5.07, 28.02], [-2.2, 6.34, 29.74], [6.59, 3.8, 31.78], [-0.01, 5.07, 33.83], [-2.24, 6.35, 35.52], [4.4, 0.0, 6.95], [6.6, 1.27, 8.66], [4.4, 2.54, 10.72], [4.39, 0.0, 12.76], [6.59, 1.27, 14.48], [4.39, 2.54, 17.49], [6.59, 3.8, 19.21], [6.59, 1.27, 21.25], [4.39, 2.54, 23.29], [6.59, 3.8, 25.01], [6.59, 1.27, 28.02], [4.39, 2.54, 29.74], [4.38, 0.01, 31.79], [6.59, 1.27, 33.83], [4.4, 2.55, 35.53], [2.2, 3.81, 6.95], [4.4, 5.08, 8.66], [2.2, 6.34, 10.72], [2.2, 3.8, 12.76], [4.39, 5.07, 14.48], [2.2, 6.34, 17.49], [4.39, 7.61, 19.21], [4.39, 5.07, 21.25], [2.2, 6.34, 23.29], [4.39, 7.61, 25.01], [4.39, 5.07, 28.02], [2.2, 6.34, 29.74], [2.18, 3.81, 31.78], [4.38, 5.07, 33.8], [2.2, 6.32, 35.53], [2.28, 0.46, 62.09], [-1.49, 6.26, 60.44], [2.28, 0.46, 58.79], [-1.49, 6.26, 55.47], [2.27, 0.46, 53.81], [-1.49, 6.26, 52.15], [2.27, 0.46, 48.92], [-1.5, 6.26, 47.26], [2.27, 0.46, 45.6], [-1.5, 6.25, 42.38], [2.26, 0.45, 40.73], [-1.49, 6.25, 39.08], [-0.23, 2.63, 62.09], [0.4, 0.82, 60.44], [-0.23, 2.63, 58.79], [0.39, 0.82, 55.47], [-0.24, 2.64, 53.81], [0.39, 0.83, 52.15], [-0.24, 2.63, 48.92], [0.38, 0.82, 47.26], [-0.24, 2.63, 45.6], [0.38, 0.82, 42.38], [-0.25, 2.63, 40.71], [0.38, 0.81, 39.06], [3.54, 6.98, 62.09], [4.16, 5.17, 60.44], [3.54, 6.98, 58.79], [4.16, 5.17, 55.47], [3.53, 6.98, 53.81], [4.16, 5.17, 52.15], [3.52, 6.98, 48.92], [4.15, 5.17, 47.26], [3.52, 6.98, 45.6], [4.15, 5.17, 42.37], [3.52, 6.98, 40.72], [4.15, 5.17, 39.05], [-2.74, 4.81, 62.09], [6.67, 3.0, 60.44], [-2.74, 4.81, 58.79], [6.67, 3.0, 55.47], [-2.75, 4.81, 53.81], [6.67, 3.0, 52.15], [6.03, 4.81, 48.92], [6.66, 3.0, 47.26], [6.03, 4.81, 45.6], [6.66, 2.99, 42.38], [-2.76, 4.8, 40.72], [6.65, 2.99, 39.05], [5.42, 1.55, 62.09], [1.65, 7.34, 60.44], [5.42, 1.54, 58.79], [1.65, 7.35, 55.47], [5.41, 1.55, 53.81], [1.65, 7.35, 52.15], [5.41, 1.55, 48.92], [1.64, 7.34, 47.26], [5.41, 1.55, 45.6], [1.64, 7.34, 42.38], [5.4, 1.55, 40.72], [1.63, 7.35, 39.07], [0.4, 5.89, 62.09], [1.03, 4.08, 60.44], [0.4, 5.89, 58.79], [1.02, 4.09, 55.47], [0.39, 5.9, 53.81], [1.02, 4.09, 52.15], [0.38, 5.89, 48.92], [1.01, 4.08, 47.26], [0.38, 5.89, 45.6], [1.01, 4.07, 42.38], [0.39, 5.89, 40.73], [1.01, 4.08, 39.06], [2.91, 3.72, 62.09], [3.54, 1.91, 60.44], [2.91, 3.72, 58.79], [3.53, 1.91, 55.47], [2.9, 3.72, 53.81], [3.53, 1.91, 52.15], [2.9, 3.72, 48.92], [3.52, 1.91, 47.26], [2.9, 3.72, 45.6], [3.52, 1.91, 42.38], [2.89, 3.72, 40.72], [3.51, 1.9, 39.07]], "largest_force_eV_per_A": 0.012}, "notes_on_the_results": {"warnings": ["Spin–orbit coupling may close or invert Bi₂Te₃'s gap, so its edges may be out by a few tenths of an eV.", "The gap is broken only by edges that were corrected afterwards, with no charge allowed to follow.", "The comparison with measurements had no search of the whole zone, and took every spin–orbit shift from r²SCAN, so it doesn't test how the edges of Bi₂Te₃ are found here."]}, "run_times": ["structure search with the learned potential PET-MAD and D3 (144 atoms): 130 s on 16 vCPUs (AMD EPYC).", "r²SCAN+rVV10 potentials and edges of a bulk crystal in our DFT code, 2 runs (5 to 6 atoms): 6 to 7 s each on 16 vCPUs (AMD EPYC).", "HSE06 band edges of a bulk crystal in our DFT code, 2 runs (5 to 6 atoms): 10 to 15 s each on 16 vCPUs (AMD EPYC).", "r²SCAN+rVV10 relaxation of a slab in our DFT code, 3 runs (60 to 144 atoms): 41 to 374 s each on 16 vCPUs (AMD EPYC, Intel Xeon).", "r²SCAN+rVV10 single point of a slab in our DFT code (144 atoms): 310 s on 60 vCPUs (AMD EPYC).", "r²SCAN+rVV10 single point of a slab in our DFT code, 2 runs (60 to 84 atoms): 53 to 150 s each on 16 vCPUs (AMD EPYC).", "HSE06 band edges of Bi₂Te₃, at listed points and over the zone, in our DFT code (5 atoms): 14 s on 16 vCPUs (AMD EPYC).", "HSE06 band edges of Bi₂Te₃ over the zone, without and with spin–orbit coupling, each started from r²SCAN, in our DFT code (5 atoms): 174 s on 16 vCPUs (Intel Xeon).", "HSE06 band edges of WSe₂, at listed points and over the zone, in our DFT code (6 atoms): 14 s on 16 vCPUs (AMD EPYC)."]}